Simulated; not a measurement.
{"formula": "SrSe2F10", "space_group": "C2/c", "property": "infrared spectrum", "method": {"name": "r²SCAN+rVV10, from the harmonic vibrations at Γ and the Born charges, with the response to a field in r²SCAN", "program": "dft", "known_error": "In our tests of r²SCAN on 200 measured infrared and Raman lines of 41 crystals, half of the frequencies were within 1.6% and nine in ten within 7%, soft ones worst, but no intensity was compared with a measurement."}, "notes": ["By symmetry, the optical modes are 19Ag + 20Bg, seen in Raman spectra alone; and 18Au + 18Bu, seen in infrared spectra alone.", "Only a few kinds of bond are examined in naming a mode's motion, so it may also stretch others.", "The lines are at their harmonic, transverse frequencies. Stability away from Γ wasn't calculated. Intensities are areas, averaged over directions and for a mole of the formula as it's written. A relative one has the largest as 100, and is null where symmetry forbids the line. Brackets give the direction of the field that is absorbed. Only the main shares of the kinetic energy are given.", "The remaining notes are on the crystal's structure and ground state.", "The gap of a halide in r²SCAN+rVV10 is typically 25 to 35% too narrow, by our tests."], "values": {"infrared_active_lines": 36, "strongest_line_cm-1": 332, "its_intensity_km_per_mol": 684, "total_intensity_km_per_mol": 4193, "highest_polar_longitudinal_frequency_cm-1": 670, "lines": [{"frequency_cm-1": 47, "symmetry": "Bg", "relative_intensity": null, "raman_active": true, "kinetic_energy": "F 36%, Se 32%, Sr 32%"}, {"frequency_cm-1": 52, "symmetry": "Ag", "relative_intensity": null, "raman_active": true, "kinetic_energy": "F 47%, Se 36%, Sr 17%", "motion": "shifts SeF₅ groups"}, {"frequency_cm-1": 72, "symmetry": "Au (∥ b)", "relative_intensity": 0, "raman_active": false, "kinetic_energy": "F 77%, Se 23%", "motion": "shifts SeF₅ groups"}, {"frequency_cm-1": 72, "symmetry": "Ag", "relative_intensity": null, "raman_active": true, "kinetic_energy": "F 71%, Se 25%", "motion": "shifts SeF₅ groups"}, {"frequency_cm-1": 75, "symmetry": "Bu (⊥ b)", "relative_intensity": 2, "raman_active": false, "kinetic_energy": "F 49%, Se 44%", "motion": "shifts SeF₅ groups"}, {"frequency_cm-1": 78, "symmetry": "Bg", "relative_intensity": null, "raman_active": true, "kinetic_energy": "F 49%, Se 41%", "motion": "shifts SeF₅ groups"}, {"frequency_cm-1": 80, "symmetry": "Bg", "relative_intensity": null, "raman_active": true, "kinetic_energy": "Sr 35%, Se 33%, F 31%", "motion": "shifts SeF₅ groups"}, {"frequency_cm-1": 81, "symmetry": "Bu (⊥ b)", "relative_intensity": 0, "raman_active": false, "kinetic_energy": "F 97%", "motion": "turns SeF₅ groups"}, {"frequency_cm-1": 94, "symmetry": "Au (∥ b)", "relative_intensity": 4, "raman_active": false, "kinetic_energy": "F 54%, Sr 26%, Se 20%"}, {"frequency_cm-1": 94, "symmetry": "Ag", "relative_intensity": null, "raman_active": true, "kinetic_energy": "Sr 48%, F 36%, Se 15%"}, {"frequency_cm-1": 102, "symmetry": "Bg", "relative_intensity": null, "raman_active": true, "kinetic_energy": "F 59%, Sr 37%"}, {"frequency_cm-1": 105, "symmetry": "Bu (⊥ b)", "relative_intensity": 5, "raman_active": false, "kinetic_energy": "F 73%, Sr 26%", "motion": "turns SeF₅ groups"}, {"frequency_cm-1": 106, "symmetry": "Au (∥ b)", "relative_intensity": 3, "raman_active": false, "kinetic_energy": "F 56%, Se 26%, Sr 18%"}, {"frequency_cm-1": 111, "symmetry": "Bu (⊥ b)", "relative_intensity": 24, "raman_active": false, "kinetic_energy": "Sr 70%, F 22%"}, {"frequency_cm-1": 112, "symmetry": "Au (∥ b)", "relative_intensity": 5, "raman_active": false, "kinetic_energy": "F 69%, Sr 16%, Se 16%"}, {"frequency_cm-1": 119, "symmetry": "Bg", "relative_intensity": null, "raman_active": true, "kinetic_energy": "F 89%", "motion": "turns SeF₅ groups"}, {"frequency_cm-1": 122, "symmetry": "Ag", "relative_intensity": null, "raman_active": true, "kinetic_energy": "F 64%, Sr 23%", "motion": "turns SeF₅ groups"}, {"frequency_cm-1": 128, "symmetry": "Ag", "relative_intensity": null, "raman_active": true, "kinetic_energy": "F 57%, Se 43%", "motion": "shifts SeF₅ groups"}, {"frequency_cm-1": 136, "symmetry": "Bg", "relative_intensity": null, "raman_active": true, "kinetic_energy": "Sr 48%, F 40%"}, {"frequency_cm-1": 142, "symmetry": "Bu (⊥ b)", "relative_intensity": 5, "raman_active": false, "kinetic_energy": "F 72%, Sr 26%", "motion": "turns SeF₅ groups"}, {"frequency_cm-1": 143, "symmetry": "Ag", "relative_intensity": null, "raman_active": true, "kinetic_energy": "F 95%", "motion": "turns SeF₅ groups"}, {"frequency_cm-1": 147, "symmetry": "Bg", "relative_intensity": null, "raman_active": true, "kinetic_energy": "F 90%", "motion": "turns SeF₅ groups"}, {"frequency_cm-1": 150, "symmetry": "Au (∥ b)", "relative_intensity": 7, "raman_active": false, "kinetic_energy": "F 65%, Sr 18%, Se 17%", "motion": "turns SeF₅ groups"}, {"frequency_cm-1": 153, "symmetry": "Au (∥ b)", "relative_intensity": 0, "raman_active": false, "kinetic_energy": "F 84%", "motion": "turns SeF₅ groups"}, {"frequency_cm-1": 154, "symmetry": "Ag", "relative_intensity": null, "raman_active": true, "kinetic_energy": "F 87%", "motion": "turns SeF₅ groups"}, {"frequency_cm-1": 164, "symmetry": "Bg", "relative_intensity": null, "raman_active": true, "kinetic_energy": "F 62%, Sr 22%, Se 16%", "motion": "turns SeF₅ groups"}, {"frequency_cm-1": 179, "symmetry": "Bu (⊥ b)", "relative_intensity": 5, "raman_active": false, "kinetic_energy": "F 64%, Sr 26%", "motion": "turns SeF₅ groups"}, {"frequency_cm-1": 205, "symmetry": "Bg", "relative_intensity": null, "raman_active": true, "kinetic_energy": "F 96%", "motion": "bends SeF₅ groups"}, {"frequency_cm-1": 211, "symmetry": "Bu (⊥ b)", "relative_intensity": 3, "raman_active": false, "kinetic_energy": "F 97%", "motion": "bends SeF₅ groups"}, {"frequency_cm-1": 212, "symmetry": "Ag", "relative_intensity": null, "raman_active": true, "kinetic_energy": "F 90%", "motion": "bends SeF₅ groups"}, {"frequency_cm-1": 213, "symmetry": "Au (∥ b)", "relative_intensity": 0, "raman_active": false, "kinetic_energy": "F 97%", "motion": "bends SeF₅ groups"}, {"frequency_cm-1": 229, "symmetry": "Ag", "relative_intensity": null, "raman_active": true, "kinetic_energy": "F 94%", "motion": "bends SeF₅ groups"}, {"frequency_cm-1": 239, "symmetry": "Bg", "relative_intensity": null, "raman_active": true, "kinetic_energy": "F 99%", "motion": "bends SeF₅ groups"}, {"frequency_cm-1": 247, "symmetry": "Bu (⊥ b)", "relative_intensity": 0, "raman_active": false, "kinetic_energy": "F 93%", "motion": "bends SeF₅ groups"}, {"frequency_cm-1": 254, "symmetry": "Au (∥ b)", "relative_intensity": 0, "raman_active": false, "kinetic_energy": "F 97%", "motion": "bends SeF₅ groups"}, {"frequency_cm-1": 257, "symmetry": "Bu (⊥ b)", "relative_intensity": 6, "raman_active": false, "kinetic_energy": "F 95%", "motion": "bends SeF₅ groups"}, {"frequency_cm-1": 259, "symmetry": "Ag", "relative_intensity": null, "raman_active": true, "kinetic_energy": "F 98%", "motion": "bends SeF₅ groups"}, {"frequency_cm-1": 260, "symmetry": "Au (∥ b)", "relative_intensity": 1, "raman_active": false, "kinetic_energy": "F 96%", "motion": "bends SeF₅ groups"}, {"frequency_cm-1": 266, "symmetry": "Bg", "relative_intensity": null, "raman_active": true, "kinetic_energy": "F 98%", "motion": "bends SeF₅ groups"}, {"frequency_cm-1": 270, "symmetry": "Au (∥ b)", "relative_intensity": 0, "raman_active": false, "kinetic_energy": "F 96%", "motion": "bends SeF₅ groups"}, {"frequency_cm-1": 289, "symmetry": "Bg", "relative_intensity": null, "raman_active": true, "kinetic_energy": "F 99%", "motion": "bends SeF₅ groups"}, {"frequency_cm-1": 297, "symmetry": "Ag", "relative_intensity": null, "raman_active": true, "kinetic_energy": "F 99%", "motion": "bends SeF₅ groups"}, {"frequency_cm-1": 298, "symmetry": "Bu (⊥ b)", "relative_intensity": 12, "raman_active": false, "kinetic_energy": "F 92%", "motion": "bends SeF₅ groups"}, {"frequency_cm-1": 313, "symmetry": "Bu (⊥ b)", "relative_intensity": 31, "raman_active": false, "kinetic_energy": "F 72%, Se 28%", "motion": "bends SeF₅ groups"}, {"frequency_cm-1": 319, "symmetry": "Ag", "relative_intensity": null, "raman_active": true, "kinetic_energy": "F 65%, Se 35%", "motion": "bends SeF₅ groups"}, {"frequency_cm-1": 326, "symmetry": "Au (∥ b)", "relative_intensity": 20, "raman_active": false, "kinetic_energy": "F 66%, Se 34%", "motion": "bends SeF₅ groups"}, {"frequency_cm-1": 332, "symmetry": "Bu (⊥ b)", "relative_intensity": 100, "raman_active": false, "kinetic_energy": "F 64%, Se 36%"}, {"frequency_cm-1": 332, "symmetry": "Bg", "relative_intensity": null, "raman_active": true, "kinetic_energy": "F 64%, Se 34%", "motion": "bends SeF₅ groups"}, {"frequency_cm-1": 342, "symmetry": "Bg", "relative_intensity": null, "raman_active": true, "kinetic_energy": "F 69%, Se 30%"}, {"frequency_cm-1": 378, "symmetry": "Au (∥ b)", "relative_intensity": 62, "raman_active": false, "kinetic_energy": "F 73%, Se 27%", "motion": "bends SeF₅ groups"}, {"frequency_cm-1": 386, "symmetry": "Bu (⊥ b)", "relative_intensity": 34, "raman_active": false, "kinetic_energy": "F 76%, Se 24%", "motion": "bends SeF₅ groups"}, {"frequency_cm-1": 393, "symmetry": "Ag", "relative_intensity": null, "raman_active": true, "kinetic_energy": "F 70%, Se 30%", "motion": "bends SeF₅ groups"}, {"frequency_cm-1": 402, "symmetry": "Ag", "relative_intensity": null, "raman_active": true, "kinetic_energy": "F 90%", "motion": "bends SeF₅ groups"}, {"frequency_cm-1": 402, "symmetry": "Bg", "relative_intensity": null, "raman_active": true, "kinetic_energy": "F 96%", "motion": "bends SeF₅ groups"}, {"frequency_cm-1": 403, "symmetry": "Au (∥ b)", "relative_intensity": 8, "raman_active": false, "kinetic_energy": "F 96%", "motion": "bends SeF₅ groups"}, {"frequency_cm-1": 406, "symmetry": "Bu (⊥ b)", "relative_intensity": 7, "raman_active": false, "kinetic_energy": "F 92%", "motion": "bends SeF₅ groups"}, {"frequency_cm-1": 410, "symmetry": "Bg", "relative_intensity": null, "raman_active": true, "kinetic_energy": "F 89%", "motion": "bends SeF₅ groups"}, {"frequency_cm-1": 422, "symmetry": "Ag", "relative_intensity": null, "raman_active": true, "kinetic_energy": "F 98%", "motion": "stretches Se–F antisymmetrically"}, {"frequency_cm-1": 427, "symmetry": "Au (∥ b)", "relative_intensity": 30, "raman_active": false, "kinetic_energy": "F 95%"}, {"frequency_cm-1": 435, "symmetry": "Bu (⊥ b)", "relative_intensity": 65, "raman_active": false, "kinetic_energy": "F 86%", "motion": "stretches Se–F antisymmetrically"}, {"frequency_cm-1": 454, "symmetry": "Ag", "relative_intensity": null, "raman_active": true, "kinetic_energy": "F 82%, Se 18%", "motion": "stretches Se–F antisymmetrically"}, {"frequency_cm-1": 464, "symmetry": "Bg", "relative_intensity": null, "raman_active": true, "kinetic_energy": "F 97%", "motion": "stretches Se–F antisymmetrically"}, {"frequency_cm-1": 480, "symmetry": "Ag", "relative_intensity": null, "raman_active": true, "kinetic_energy": "F 98%", "motion": "stretches Se–F antisymmetrically"}, {"frequency_cm-1": 481, "symmetry": "Bu (⊥ b)", "relative_intensity": 7, "raman_active": false, "kinetic_energy": "F 97%", "motion": "stretches Se–F antisymmetrically"}, {"frequency_cm-1": 482, "symmetry": "Au (∥ b)", "relative_intensity": 6, "raman_active": false, "kinetic_energy": "F 99%", "motion": "stretches Se–F antisymmetrically"}, {"frequency_cm-1": 489, "symmetry": "Bg", "relative_intensity": null, "raman_active": true, "kinetic_energy": "F 72%, Se 28%", "motion": "stretches Se–F antisymmetrically"}, {"frequency_cm-1": 497, "symmetry": "Au (∥ b)", "relative_intensity": 52, "raman_active": false, "kinetic_energy": "F 85%", "motion": "stretches Se–F antisymmetrically"}, {"frequency_cm-1": 532, "symmetry": "Bu (⊥ b)", "relative_intensity": 71, "raman_active": false, "kinetic_energy": "F 88%", "motion": "stretches Se–F antisymmetrically"}, {"frequency_cm-1": 562, "symmetry": "Bg", "relative_intensity": null, "raman_active": true, "kinetic_energy": "F 84%, Se 15%", "motion": "stretches Se–F antisymmetrically"}, {"frequency_cm-1": 574, "symmetry": "Ag", "relative_intensity": null, "raman_active": true, "kinetic_energy": "F 77%, Se 23%", "motion": "stretches Se–F antisymmetrically"}, {"frequency_cm-1": 593, "symmetry": "Au (∥ b)", "relative_intensity": 1, "raman_active": false, "kinetic_energy": "F 72%, Se 28%", "motion": "stretches Se–F antisymmetrically"}, {"frequency_cm-1": 636, "symmetry": "Au (∥ b)", "relative_intensity": 9, "raman_active": false, "kinetic_energy": "F 80%, Se 20%", "motion": "stretches Se–F"}, {"frequency_cm-1": 637, "symmetry": "Bu (⊥ b)", "relative_intensity": 28, "raman_active": false, "kinetic_energy": "F 85%, Se 15%", "motion": "stretches Se–F"}, {"frequency_cm-1": 645, "symmetry": "Ag", "relative_intensity": null, "raman_active": true, "kinetic_energy": "F 82%, Se 18%", "motion": "stretches Se–F"}, {"frequency_cm-1": 658, "symmetry": "Bg", "relative_intensity": null, "raman_active": true, "kinetic_energy": "F 81%, Se 19%", "motion": "stretches Se–F"}]}, "structure": {"cell": {"a": 16.661, "b": 4.523, "c": 9.712, "beta": 112.51}, "sites": [["Sr", "4e", 0, 0.0637, 0.25], ["Se", "8f", 0.1533, 0.4407, 0.5654], ["F", "8f", 0.0574, 0.2486, 0.5477], ["F", "8f", 0.0719, 0.4187, 0.8693], ["F", "8f", 0.1092, 0.2809, 0.1559], ["F", "8f", 0.1661, 0.108, 0.462], ["F", "8f", 0.1996, 0.2537, 0.7385]], "relaxed_in": "r²SCAN+rVV10", "starting_structure": "a guess, made by putting other elements into a known structure and scaling its cell"}, "ground_state": {"method": "r²SCAN+rVV10", "program": "dft", "energy_above_hull_meV_per_atom": 0, "magnetic_order": "none"}, "notes_on_the_results": {"notes": ["The Born charges, as means over directions and each element's atoms, are 2.68 for Sr, 4.05 for Se and −1.08 for F. A line's dipole needn't follow from the mean Born charges, since their principal values run from 2.72 to 4.80 for Se and from −2.40 to −0.42 for F."]}, "run_times": {"this_property": ["r²SCAN+rVV10 finite-difference Γ-point phonons with their ground state (26 atoms, 36 k-points): 5.0 min on 16 vCPUs (Intel Xeon).", "r²SCAN DFPT permittivity and Born charges with their ground state (26 atoms, 36 k-points, further k-points of its own for the field's response): 27 s on 16 vCPUs (Intel Xeon).", "Together these used 88 vCPU-minutes."]}}